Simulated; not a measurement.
{"material": "I4/mmm Tb₂O₂Te(103) on F-43m SiGe(110)", "family": "junctions of semiconductors and insulators", "design": {"substrate": "SiGe", "film": "Tb2O2Te", "fit": 1}, "method": "One abrupt interface between two stoichiometric slabs in vacuum, at 0 K, with the film strained to the substrate. Indices are on the axes of each space group's standard setting. Each crystal was relaxed beforehand in r²SCAN+rVV10 in VASP. The learned potential PET-MAD ranked its faces and endings, and with D3 chose the arrangement, and but for magnetic metals and some other magnets set the film's thinning and inner displacements and each slab's far face, which DFT holds as they are. r²SCAN+rVV10 in our DFT code (PAW, 480 eV, dipole correction) relaxed up to 6 Å on each side of the interface, and the same atoms of each slab alone, for up to three pairs of endings. The values are those of the pair with the highest work of separation less the cost of its two cuts, which is the potential's less what the bare slabs gain in DFT. Band edges are those of the unstrained bulk crystals in HSE06, plus any spin–orbit shift from r²SCAN in VASP, lined up by the atoms' potentials in each slab's middle, and followed to the interface along any field there.", "check_against_measurements": {"summary": "The valence offsets were compared with published measurements on 103 pairs, whatever face was measured, and the conduction offsets on 40, many of them derived from measured gaps. They were 0.91 and 0.93 eV off (root mean square). Half of the valence offsets were within 0.38 eV, but 19 missed by over 1 eV, and the worst by 3.9 eV. Sorted afterwards, those with a face that is said to be made neutral by a partly filled plane, or with a warning of a field, did no better than predicting no change, and those with a gap of over 6 eV were about 1.2 eV off. The work and the dipole are unchecked. About a fifth of the library was added after this comparison: most of its magnets, ordered alloys and semimetals, every crystal of over 24 atoms, and those with Pr, Nd or a noble gas.", "properties": {"valence offset": {"bar": "missed, with a mean error in a change of 0.92 eV, against a bar of 0.35 and 1.76 for predicting no change", "least_change_taken_as_resolved": "0.95 eV"}, "conduction offset": {"bar": "missed, with a mean error in a change of 0.70 eV, against a bar of 0.35 and 1.42 for predicting no change", "least_change_taken_as_resolved": "0.95 eV"}}}, "known_limit": "Where our DFT code holds a lanthanide's 4f shell in the core, it uses pslibrary's PAW files with an added f projector. That projector was set by agreement with VASP, so a repeat in VASP isn't wholly independent. Our DFT code often warns that a k-mesh, which is shifted off Γ, lacks the crystal's symmetry. For 107 bulk crystals with that warning, the HSE06 gaps were within 0.1 eV of VASP's. Its effect on the slabs is untested.", "warnings": ["The 4f electrons of Tb are held in the core, as for a trivalent atom, by pslibrary's PAW files with an added f projector that was set by agreement with VASP.", "Nothing tests how far the two crystals would react in time, or whether this interface could be grown. Other faces, endings or oxygen contents can give very different values."], "caution": "Some of these results are doubtful; see the notes after them.", "substrate": {"formula": "SiGe", "space_group": "F-43m", "lattice_lengths_A": [5.53, 5.53, 5.53], "face": "(110)", "cells_in_the_ending": 1, "outer_planes_before_relaxing": "SiGe, SiGe at 2.0 Å", "on_the_relaxed_bare_face": "each element's outermost atom lies at a depth of 0.0 Å for Ge and 0.8 Å for Si", "hse06_gap_eV": 1.01, "r2scan_rvv10_gap_without_spin_orbit_coupling_eV": 0.72, "spin_orbit_coupling_included": true, "bare_ionisation_energy_eV": 5.12, "bare_electron_affinity_eV": 4.11}, "film": {"formula": "Tb2O2Te", "space_group": "I4/mmm", "lattice_lengths_A": [3.917, 3.917, 12.436], "face": "(103)", "cells_in_the_ending": 1, "outer_planes_before_relaxing": "O, Tb₂Te at 0.7 Å, O at 1.4 Å, O at 2.8 Å", "on_the_relaxed_bare_face": "each element's outermost atom lies at a depth of 0.0 Å for O, 0.7 Å for Te and 0.7 Å for Tb", "note": "The lattice lengths are the unstrained crystal's, and the bare levels the strained film's.", "hse06_gap_eV": 1.76, "r2scan_rvv10_gap_without_spin_orbit_coupling_eV": 1.54, "spin_orbit_coupling_included": true, "bare_ionisation_energy_eV": 4.52, "bare_electron_affinity_eV": 2.75}, "fit": "2 cells of Tb₂O₂Te(103) on 3 of SiGe(110), with [010] along [1-10], in 64.9 Å² and 158 atoms; the film is strained by −0.2% and −3.0% in the plane and +1.8% along its normal", "values": {"valence_offset_eV": -1.01, "conduction_offset_eV": -0.25, "work_of_separation_J_per_m2": 1.17, "shortest_distance_across_A": 1.77, "interface_dipole_eV": -1.61, "alignment": "staggered (type II), with the lower conduction edge in Tb₂O₂Te and the higher valence edge in SiGe"}, "standard_errors": {}, "definitions": {"valence_offset_eV": "The film's valence edge less the substrate's.", "conduction_offset_eV": "The film's conduction edge less the substrate's.", "work_of_separation_J_per_m2": "The energy to part the interface into two relaxed slabs, with the film still strained.", "shortest_distance_across_A": "The shortest distance between an atom of the substrate and one of the film.", "interface_dipole_eV": "How far joining raises the film's levels against the substrate's, from where a common vacuum level puts them."}, "search": ["the learned potential PET-MAD, with D3's dispersion, relaxed 32 placings, and has a work of separation of 1.19 J/m² for this one", "SiGe ends, before relaxing and in one cell of its face, in SiGe, SiGe at 2.0 Å", "Tb₂O₂Te ends, before relaxing and in one cell of its face, in O, Tb₂Te at 0.7 Å, O at 1.4 Å, O at 2.8 Å", "the far face of SiGe, away from the interface, is capped with hydrogen, which the count of atoms includes", "the potential has no spin, and was given Y in place of Tb"], "other_endings": [], "bonding": "shortest distance across 1.77 Å (O–Si, the film's atom first); contacts within 1.17 times their covalent radii and 0.7 Å of both atoms' shortest: O–Si 1.5 per nm² at 1.77 Å, O–Ge 1.5 per nm² at 1.98 Å, Te–Si 1.5 per nm² at 2.69 Å, Tb–Ge 4.6 per nm² at 2.90–3.32 Å, Tb–Si 4.6 per nm² at 3.16–3.36 Å", "structure": {"cell_A": [[3.911, 0.0, 0.0], [0.0, 16.591, 0.0], [0.0, 0.0, 60.48]], "symbols": "Ge Si Ge Si Ge Si Ge Si Ge Si Ge Si Ge Si Ge Si Ge Si Ge Si Ge Si Ge Si H H Ge Si Ge Si Ge Si Ge Si Ge Si Ge Si Ge Si Ge Si Ge Si Ge Si Ge Si Ge Si H H Ge Si Ge Si Ge Si Ge Si Ge Si Ge Si Ge Si Ge Si Ge Si Ge Si Ge Si Ge Si H H O Tb Te Tb O O Tb Te Tb O O Tb Te Tb O O Tb Te Tb O O Tb Te Tb O O Tb Te Tb O O Tb Te Tb O O Tb Te Tb O O Tb Te Tb O O Tb Te Tb O O Tb Te Tb O O Tb Te Tb O O Tb Te Tb O O Tb Te Tb O O Tb Te Tb O O Tb Te Tb O", "substrate_atoms": 78, "positions_from_the_learned_potential_A": [[1.96, 2.75, 8.41], [0.01, 1.4, 8.4], [0.01, 0.0, 10.33], [1.96, 4.15, 10.33], [1.96, 2.77, 12.29], [0.0, 1.38, 12.28], [0.0, 0.0, 14.24], [1.96, 4.15, 14.24], [1.96, 2.77, 16.2], [0.0, 1.38, 16.2], [0.0, 5.53, 18.15], [1.96, 4.15, 18.15], [1.96, 2.77, 20.11], [0.0, 1.38, 20.11], [0.0, 0.0, 22.06], [1.96, 4.15, 22.06], [1.96, 2.77, 24.02], [0.0, 1.38, 24.02], [0.01, 16.56, 25.94], [1.96, 4.15, 25.96], [2.0, 2.75, 27.88], [0.06, 1.41, 27.83], [0.1, 0.36, 29.93], [1.86, 4.14, 29.83], [1.96, 3.64, 7.16], [0.01, 0.52, 7.19], [1.96, 8.28, 8.41], [0.01, 6.93, 8.4], [0.01, 5.53, 10.33], [1.96, 9.68, 10.33], [1.96, 8.3, 12.29], [0.0, 6.91, 12.28], [0.0, 5.53, 14.24], [1.96, 9.68, 14.24], [1.96, 8.3, 16.2], [0.0, 6.91, 16.2], [0.0, 11.06, 18.15], [1.96, 9.68, 18.15], [1.96, 8.3, 20.11], [0.0, 6.91, 20.11], [0.0, 5.53, 22.06], [1.96, 9.68, 22.06], [1.96, 8.3, 24.02], [0.0, 6.91, 24.02], [3.9, 5.51, 25.94], [1.94, 9.68, 25.98], [1.88, 8.21, 27.87], [3.84, 6.83, 27.92], [3.83, 5.55, 29.9], [1.82, 9.42, 29.91], [1.96, 9.17, 7.16], [0.01, 6.05, 7.19], [1.96, 13.81, 8.41], [0.01, 12.46, 8.4], [0.01, 11.06, 10.33], [1.96, 15.21, 10.33], [1.96, 13.83, 12.29], [0.0, 12.44, 12.28], [0.0, 11.06, 14.24], [1.96, 15.21, 14.24], [1.96, 13.83, 16.2], [0.0, 12.44, 16.2], [0.0, 16.59, 18.15], [1.96, 15.21, 18.15], [1.96, 13.83, 20.11], [0.0, 12.44, 20.11], [0.0, 11.06, 22.06], [1.96, 15.21, 22.06], [1.96, 13.83, 24.02], [0.0, 12.44, 24.02], [3.9, 11.09, 26.01], [1.96, 15.19, 26.0], [1.97, 13.9, 28.05], [0.0, 12.52, 27.99], [3.76, 10.84, 29.7], [2.09, 15.53, 29.87], [1.96, 14.7, 7.16], [0.01, 11.58, 7.19], [3.72, 0.25, 53.32], [3.72, 2.32, 52.51], [1.76, 4.96, 52.66], [1.76, 16.04, 52.62], [1.76, 1.5, 51.85], [3.72, 2.76, 50.38], [3.72, 4.9, 49.78], [3.72, 15.87, 49.77], [1.76, 1.99, 49.64], [1.76, 4.1, 49.0], [3.72, 5.41, 47.6], [1.76, 15.79, 46.9], [3.72, 1.91, 46.87], [1.76, 4.63, 46.84], [3.72, 15.02, 46.14], [1.76, 16.31, 44.7], [1.76, 1.81, 44.0], [3.72, 4.52, 43.97], [3.72, 15.54, 43.95], [3.72, 1.04, 43.25], [1.76, 2.33, 41.8], [1.76, 4.42, 41.1], [1.76, 15.43, 41.08], [3.72, 1.56, 41.05], [3.72, 3.64, 40.35], [1.76, 4.94, 38.9], [3.72, 15.32, 38.2], [1.76, 1.44, 38.18], [3.72, 4.17, 38.15], [3.72, 6.25, 37.45], [3.72, 15.88, 35.98], [3.72, 1.41, 35.28], [1.77, 4.03, 35.26], [1.76, 15.1, 35.29], [1.76, 0.6, 34.5], [3.75, 2.03, 33.07], [3.76, 4.19, 32.48], [1.79, 6.65, 32.73], [1.8, 1.22, 32.34], [1.83, 3.38, 31.42], [1.76, 8.54, 53.32], [1.76, 10.61, 52.51], [3.72, 13.26, 52.66], [3.71, 7.75, 52.62], [3.72, 9.79, 51.85], [1.76, 11.05, 50.38], [1.76, 13.19, 49.78], [1.76, 7.57, 49.77], [3.72, 10.29, 49.64], [3.72, 12.4, 49.0], [1.76, 13.7, 47.6], [3.72, 7.5, 46.9], [1.76, 10.21, 46.87], [3.72, 12.93, 46.84], [1.76, 6.72, 46.14], [3.72, 8.02, 44.7], [3.72, 10.1, 44.0], [1.76, 12.82, 43.97], [1.76, 7.24, 43.95], [1.76, 9.33, 43.25], [3.72, 10.63, 41.8], [3.72, 12.71, 41.1], [3.72, 7.13, 41.08], [1.76, 9.85, 41.05], [1.76, 11.94, 40.35], [3.72, 13.23, 38.9], [1.76, 7.03, 38.2], [3.72, 9.74, 38.18], [1.76, 12.46, 38.15], [1.76, 14.55, 37.45], [1.76, 7.57, 36.07], [1.76, 9.64, 35.38], [3.76, 12.42, 35.16], [3.72, 6.77, 35.32], [3.71, 8.89, 34.65], [1.75, 10.08, 33.17], [1.66, 12.07, 32.47], [2.95, 14.79, 32.23], [3.69, 9.15, 32.44], [3.66, 11.44, 31.56]], "relaxed_positions_A": [[1.96, 2.75, 8.41], [0.01, 1.4, 8.4], [0.01, 0.0, 10.33], [1.96, 4.15, 10.33], [1.96, 2.77, 12.29], [0.0, 1.38, 12.28], [0.0, 0.0, 14.24], [1.96, 4.15, 14.24], [1.96, 2.77, 16.2], [0.0, 1.38, 16.2], [0.0, 5.53, 18.15], [1.96, 4.15, 18.15], [1.96, 2.77, 20.11], [0.0, 1.38, 20.11], [0.0, 0.0, 22.06], [1.96, 4.15, 22.06], [1.96, 2.77, 24.02], [0.0, 1.38, 24.02], [-0.0, 16.57, 25.95], [1.96, 4.15, 25.96], [2.01, 2.77, 27.91], [0.07, 1.43, 27.82], [0.06, 0.37, 29.93], [1.87, 4.21, 29.83], [1.96, 3.64, 7.16], [0.01, 0.52, 7.19], [1.96, 8.28, 8.41], [0.01, 6.93, 8.4], [0.01, 5.53, 10.33], [1.96, 9.68, 10.33], [1.96, 8.3, 12.29], [0.0, 6.91, 12.28], [0.0, 5.53, 14.24], [1.96, 9.68, 14.24], [1.96, 8.3, 16.2], [0.0, 6.91, 16.2], [0.0, 11.06, 18.15], [1.96, 9.68, 18.15], [1.96, 8.3, 20.11], [0.0, 6.91, 20.11], [0.0, 5.53, 22.06], [1.96, 9.68, 22.06], [1.96, 8.3, 24.02], [0.0, 6.91, 24.02], [3.91, 5.51, 25.93], [1.93, 9.67, 25.99], [1.88, 8.19, 27.86], [3.84, 6.82, 27.89], [3.83, 5.64, 29.93], [1.83, 9.37, 29.92], [1.96, 9.17, 7.16], [0.01, 6.05, 7.19], [1.96, 13.81, 8.41], [0.01, 12.46, 8.4], [0.01, 11.06, 10.33], [1.96, 15.21, 10.33], [1.96, 13.83, 12.29], [0.0, 12.44, 12.28], [0.0, 11.06, 14.24], [1.96, 15.21, 14.24], [1.96, 13.83, 16.2], [0.0, 12.44, 16.2], [0.0, 16.59, 18.15], [1.96, 15.21, 18.15], [1.96, 13.83, 20.11], [0.0, 12.44, 20.11], [0.0, 11.06, 22.06], [1.96, 15.21, 22.06], [1.96, 13.83, 24.02], [0.0, 12.44, 24.02], [3.9, 11.08, 26.02], [1.95, 15.2, 26.0], [1.96, 13.9, 28.05], [-0.01, 12.51, 28.0], [3.77, 10.78, 29.66], [2.05, 15.55, 29.84], [1.96, 14.7, 7.16], [0.01, 11.58, 7.19], [3.74, 0.25, 53.4], [3.74, 2.32, 52.59], [1.78, 4.96, 52.74], [1.78, 16.05, 52.7], [1.78, 1.5, 51.93], [3.74, 2.76, 50.46], [3.74, 4.9, 49.86], [3.74, 15.87, 49.85], [1.78, 1.99, 49.73], [1.78, 4.11, 49.09], [3.74, 5.41, 47.68], [1.78, 15.8, 46.98], [3.74, 1.92, 46.96], [1.78, 4.64, 46.93], [3.74, 15.02, 46.23], [1.78, 16.32, 44.78], [1.78, 1.81, 44.08], [3.74, 4.53, 44.06], [3.74, 15.54, 44.03], [3.74, 1.04, 43.33], [1.78, 2.33, 41.88], [1.78, 4.42, 41.18], [1.78, 15.43, 41.16], [3.74, 1.56, 41.13], [3.74, 3.65, 40.43], [1.78, 4.94, 38.99], [3.74, 15.33, 38.29], [1.78, 1.45, 38.26], [3.74, 4.17, 38.23], [3.74, 6.26, 37.53], [3.74, 15.89, 36.04], [3.74, 1.42, 35.28], [1.78, 4.02, 35.36], [1.78, 15.09, 35.33], [1.77, 0.6, 34.49], [3.77, 2.05, 33.07], [3.79, 4.22, 32.45], [1.81, 6.67, 32.84], [1.82, 1.23, 32.31], [1.84, 3.41, 31.41], [1.78, 8.55, 53.4], [1.78, 10.62, 52.59], [3.74, 13.26, 52.74], [3.73, 7.75, 52.7], [3.74, 9.8, 51.93], [1.78, 11.06, 50.46], [1.78, 13.2, 49.86], [1.78, 7.58, 49.85], [3.74, 10.29, 49.73], [3.74, 12.4, 49.09], [1.78, 13.71, 47.68], [3.74, 7.5, 46.98], [1.78, 10.21, 46.96], [3.74, 12.93, 46.93], [1.78, 6.73, 46.23], [3.74, 8.02, 44.78], [3.74, 10.11, 44.08], [1.78, 12.82, 44.06], [1.78, 7.25, 44.03], [1.78, 9.34, 43.33], [3.74, 10.63, 41.88], [3.74, 12.72, 41.18], [3.74, 7.13, 41.16], [1.78, 9.86, 41.13], [1.78, 11.94, 40.43], [3.74, 13.24, 38.99], [1.78, 7.03, 38.29], [3.74, 9.74, 38.26], [1.78, 12.47, 38.23], [1.78, 14.55, 37.53], [1.78, 7.61, 36.16], [1.78, 9.67, 35.4], [3.82, 12.43, 35.21], [3.74, 6.79, 35.37], [3.73, 8.91, 34.68], [1.76, 10.1, 33.2], [1.66, 12.06, 32.39], [2.94, 14.8, 32.27], [3.71, 9.12, 32.44], [3.66, 11.41, 31.53]], "largest_force_eV_per_A": 0.024}, "notes_on_the_results": {"warnings": ["Alone, the slab of SiGe has states deep in its gap, as a face that isn't fully reconstructed does. Its bare levels, the dipole and the work may therefore be far from a real surface's, and so may the line-up where the crystals hardly bond."]}, "run_times": ["structure search with the learned potential PET-MAD and D3 (158 atoms): 280 s on 16 vCPUs (AMD EPYC).", "r²SCAN+rVV10 potentials and edges of a bulk crystal in our DFT code, 2 runs (2 to 5 atoms): 3 to 7 s each on 16 vCPUs (AMD EPYC).", "HSE06 band edges of a bulk crystal in our DFT code (2 atoms): 4 s on 16 vCPUs (AMD EPYC).", "HSE06 band edges of a bulk crystal in our DFT code (5 atoms): 41 s on 16 vCPUs (AMD EPYC).", "r²SCAN+rVV10 relaxation of a slab in our DFT code, 3 runs (78 to 158 atoms): 78 to 1,003 s each on 16 vCPUs (AMD EPYC, Intel Xeon).", "r²SCAN+rVV10 single point of a slab in our DFT code, 3 runs (78 to 158 atoms): 46 to 418 s each on 16 vCPUs (AMD EPYC, Intel Xeon)."]}